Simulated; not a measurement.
{"series": "Thermal ALD from Mo((CH3)3CN)2(N(CH3)2)2 and Si2Cl6 and then H2", "what_changes": "the film or its face", "about": "These values are gathered from the members' own records, and the series may have further members that aren't given here. A pair of members is compared in the methods that have both. The methods disagree on it if two put it in opposite orders, each by more than any stated margin, and it's otherwise too close to tell if one is within that margin. Signs are counted likewise. A percentage is null where the mean size is within the margin. Agreement between methods doesn't show that they're right.", "quantities": [{"quantity": "the lowest temperature at which the precursor by itself goes on depositing its metal, or a carbide, nitride, oxide or phosphide of it, in K", "methods_and_checks": ["Our own mean-field simulations of thermal ALD on one face of the film, every 25 °C from 50 to 650 °C, with rate constants from plane-wave DFT: rev-vdW-DF2's structures and vibrations, and each functional's single points. Doses are 10 Pa of the precursor for 2 s and 100 Pa of each co-reactant for 10 s. optB88-vdW is close kin to rev-vdW-DF2, and RPBE has no dispersion, which can give a molecule a false barrier to landing. The model has only the film's own surface and buries free carbon only where a quantity says so, so it can miss the decomposition that ends a real window. It assumes that by-products never return, so that an uphill cycle can run, that a dose of Si or B limits itself, and that just one layer of a compound film can react in a cycle, and mixes freely. It also assumes that H and a co-reactant's own species don't crowd the precursor's, though in DFT's layers they do. Many windows rest on that, so a note gives rev-vdW-DF2's value with shared crowding where it differs. Each cycle has its own list of steps, whose choice can change a carbon-bearing precursor's growth hundreds of times, and decide whether there is any. A full layer can jam, since a step's products need their whole size in it, which can give a false lack of growth. Growth can be very sensitive to those sizes: making one residue 7% smaller cut one cycle's a hundredfold, and giving fragments that differ only in H their own sizes, in place of one, moved some onsets by over 200 K, in several functionals alike. Growth counts as the film's where it's near its composition, the precursor doesn't go on depositing with its residues, and no one foreign solid stays favoured, with over one atom a nm² of its foreign elements on the face, through all the doses (in unlimited growth, the precursor's) of the last cycle, or of most of the last ones where they swing. One usually is after some dose, so a real film may be impure. Growth doesn't count as self-limited where a longer dose of the precursor, or of a co-reactant with Al or Zn, was found to raise the deposit steeply, to several layers. All four functionals put every checked deposition from a halide, a carbonyl or RuO4 too far uphill, by about half of its enthalpy's mean size, so a lack of growth, or etching, may be false even where they agree. This model missed our pass mark against published processes (70% of each outcome right, and temperatures within 50 K, better than guessing their median and 75% in order). So did an earlier version, whose cases guided its changes. It ran at its own doses, on flat faces, and is fitted to no case, but wasn't built blind to any. Growth counted, self-limited or not, at any temperature that the paper tried, unless one foreign solid stayed favoured. The figures are rev-vdW-DF2's. Its new cases are too few for a pass. Of 6 processes that grew the metal, it grew it in 3, but all of those are just old cases with one more dose. In 6 that grew an oxide or a nitride, it grew no metal, but nothing else either. For 7 precursors, its temperatures of decomposition were a mean 219 K from the published ones (42% of the absolute temperature; +162 K with its sign), or 120 K (23%; +40 K) if their carbon can become graphite, against 85 K for guessing their median. Many of the published ones are only upper bounds, and one is disputed. On the old cases, which are no test of the changes, it grew the metal in 19 of the 24 that did (RPBE in 4, and rev-vdW-DF2 in 2 if every adsorbate crowds every other), and wrongly in 3 of the 11 that didn't. It was off by 78 K (16%; +58 K) in 18 lowest reported temperatures of growth, against 47 K for guessing, and by 267 K (50%; +255 K) in 8 of decomposition, or 126 K (24%; +37 K) with graphite, against 86 K. Temperatures outside 50 to 650 °C count as those ends, and without graphite 9 of the 15 precursors didn't decompose below 650 °C. Most of the processes that grew the metal burn the ligands of Ru, Rh or Ir, and none confirms the model's growth from a chloride, or of a silicide or an aluminide. The model also missed our pass mark on published processes for Co, Cu, Ni, Pt, W and four nitrides, with no silicide or aluminide among them. They were listed beforehand, but the model was then changed after runs on closely related cycles, and a few weren't calculated. In rev-vdW-DF2 it grew the metal in 13 of 15 that did (7 if every adsorbate crowds every other, and 4 in RPBE), though two of those were only a Cu precursor's own decomposition. The count stayed at 13 until more of nitrogen's steps were added, which made it 14, but that came after these results had been seen, so the gain is no test. It grew the metal in just 2 of 12 more that had been set aside as poorer tests. It grew a conducting nitride in 2 of 10 that did, and only from 450 °C. Of 28 that gave an oxide, another nitride or nothing, it wrongly grew the conductor in 11 (4 with that crowding), and nothing in 14. With O₂ or O₃ as the only co-reactant, all 12 processes of Co, Cu, Ni and W really gave oxides, but it gave the metal in 7. It was off by a mean 122 K (23% of the absolute temperature; +89 K with its sign) in 11 lowest reported temperatures of growth, most of all on the nitrides, against 79 K for guessing their median. In 11 temperatures of decomposition, many only bounds and none on Cu or Ni, it was off by 264 K (51%; +264 K), or 135 K (26%; +84 K) with graphite, against 66 K. Those figures count as 650 °C the 2 that didn't grow below that, and the 7 that didn't decompose (1 with graphite)."], "members": [{"member": "Mo₃Si(110)", "note": "No temperature can be given in RPBE. With shared crowding, 523 K. Any metal from the precursor by itself grows at this compound face's rates, though it would soon cover the face, so such growth may be false. The precursor's carbon has no sink in the model's main runs, so any that stays shuts the face, and limits the growth by assumption. A lack of deposition by the precursor alone, or a window's upper end, is therefore no sign that it's stable. In the other limit, if its carbon can also become graphite with no barrier, which may be too easy, the precursor alone first goes on depositing at 250 °C in rev-vdW-DF2. Only bare C atoms and chains become graphite, so any other fragments can jam the face, and delay that by over 100 K. Near or below the simulated amounts of N*, DFT's layers rebuild the face or react, so their saturation is unsure, and a real face may go on reacting.", "rev-vdW-DF2": 548.0, "optB88-vdW": 573.0}, {"member": "Mo₅Si₃(110)", "note": "No temperature can be given in RPBE. Any metal from the precursor by itself grows at this compound face's rates, though it would soon cover the face, so such growth may be false. The precursor's carbon has no sink in the model's main runs, so any that stays shuts the face, and limits the growth by assumption. A lack of deposition by the precursor alone, or a window's upper end, is therefore no sign that it's stable. In the other limit, if its carbon can also become graphite with no barrier, which may be too easy, the precursor alone first goes on depositing at 475 °C in rev-vdW-DF2. Only bare C atoms and chains become graphite, so any other fragments can jam the face, and delay that by over 100 K. Near or below the simulated amounts of N*, DFT's layers rebuild the face or react, so their saturation is unsure, and a real face may go on reacting.", "rev-vdW-DF2": 748.0, "optB88-vdW": 798.0}, {"member": "hexagonal MoSi₂(10-11)", "note": "No temperature can be given in RPBE. Any metal from the precursor by itself grows at this compound face's rates, though it would soon cover the face, so such growth may be false. The precursor's carbon has no sink in the model's main runs, so any that stays shuts the face, and limits the growth by assumption. A lack of deposition by the precursor alone, or a window's upper end, is therefore no sign that it's stable. In the other limit, if its carbon can also become graphite with no barrier, which may be too easy, the precursor alone first goes on depositing at 550 °C in rev-vdW-DF2. Only bare C atoms and chains become graphite, so any other fragments can jam the face, and delay that by over 100 K. Near or below the simulated amounts of N*, DFT's layers rebuild the face or react, so their saturation is unsure, and a real face may go on reacting.", "r²SCAN+rVV10": 923.0}, {"member": "tetragonal MoSi₂(110)", "note": "No temperature can be given in rev-vdW-DF2, r²SCAN+rVV10 and RPBE. With shared crowding, 923 K. Any metal from the precursor by itself grows at this compound face's rates, though it would soon cover the face, so such growth may be false. The precursor's carbon has no sink in the model's main runs, so any that stays shuts the face, and limits the growth by assumption. A lack of deposition by the precursor alone, or a window's upper end, is therefore no sign that it's stable. In the other limit, if its carbon can also become graphite with no barrier, which may be too easy, the precursor alone first goes on depositing at 400 °C in rev-vdW-DF2. Only bare C atoms and chains become graphite, so any other fragments can jam the face, and delay that by over 100 K. Near or below the simulated amounts of N*, DFT's layers rebuild the face or react, so their saturation is unsure, and a real face may go on reacting.", "optB88-vdW": 898.0}, {"member": "tetragonal MoSi₂(112)", "note": "No temperature can be given in RPBE. With shared crowding, 573 K. Any metal from the precursor by itself grows at this compound face's rates, though it would soon cover the face, so such growth may be false. The precursor's carbon has no sink in the model's main runs, so any that stays shuts the face, and limits the growth by assumption. A lack of deposition by the precursor alone, or a window's upper end, is therefore no sign that it's stable. In the other limit, if its carbon can also become graphite with no barrier, which may be too easy, the precursor alone first goes on depositing at 500 °C in rev-vdW-DF2. Only bare C atoms and chains become graphite, so any other fragments can jam the face, and delay that by over 100 K. Near or below the simulated amounts of N*, DFT's layers rebuild the face or react, so their saturation is unsure, and a real face may go on reacting.", "rev-vdW-DF2": 773.0, "r²SCAN+rVV10": 523.0, "optB88-vdW": 798.0}]}, {"quantity": "the lowest temperature at which one dose of the precursor by itself leaves a C atom a nm² in broken ligands, in K", "methods_and_checks": ["Our own mean-field simulations of thermal ALD on one face of the film, every 25 °C from 50 to 650 °C, with rate constants from plane-wave DFT: rev-vdW-DF2's structures and vibrations, and each functional's single points. Doses are 10 Pa of the precursor for 2 s and 100 Pa of each co-reactant for 10 s. optB88-vdW is close kin to rev-vdW-DF2, and RPBE has no dispersion, which can give a molecule a false barrier to landing. The model has only the film's own surface and buries free carbon only where a quantity says so, so it can miss the decomposition that ends a real window. It assumes that by-products never return, so that an uphill cycle can run, that a dose of Si or B limits itself, and that just one layer of a compound film can react in a cycle, and mixes freely. It also assumes that H and a co-reactant's own species don't crowd the precursor's, though in DFT's layers they do. Many windows rest on that, so a note gives rev-vdW-DF2's value with shared crowding where it differs. Each cycle has its own list of steps, whose choice can change a carbon-bearing precursor's growth hundreds of times, and decide whether there is any. A full layer can jam, since a step's products need their whole size in it, which can give a false lack of growth. Growth can be very sensitive to those sizes: making one residue 7% smaller cut one cycle's a hundredfold, and giving fragments that differ only in H their own sizes, in place of one, moved some onsets by over 200 K, in several functionals alike. Growth counts as the film's where it's near its composition, the precursor doesn't go on depositing with its residues, and no one foreign solid stays favoured, with over one atom a nm² of its foreign elements on the face, through all the doses (in unlimited growth, the precursor's) of the last cycle, or of most of the last ones where they swing. One usually is after some dose, so a real film may be impure. Growth doesn't count as self-limited where a longer dose of the precursor, or of a co-reactant with Al or Zn, was found to raise the deposit steeply, to several layers. All four functionals put every checked deposition from a halide, a carbonyl or RuO4 too far uphill, by about half of its enthalpy's mean size, so a lack of growth, or etching, may be false even where they agree. This model missed our pass mark against published processes (70% of each outcome right, and temperatures within 50 K, better than guessing their median and 75% in order). So did an earlier version, whose cases guided its changes. It ran at its own doses, on flat faces, and is fitted to no case, but wasn't built blind to any. Growth counted, self-limited or not, at any temperature that the paper tried, unless one foreign solid stayed favoured. The figures are rev-vdW-DF2's. Its new cases are too few for a pass. Of 6 processes that grew the metal, it grew it in 3, but all of those are just old cases with one more dose. In 6 that grew an oxide or a nitride, it grew no metal, but nothing else either. For 7 precursors, its temperatures of decomposition were a mean 219 K from the published ones (42% of the absolute temperature; +162 K with its sign), or 120 K (23%; +40 K) if their carbon can become graphite, against 85 K for guessing their median. Many of the published ones are only upper bounds, and one is disputed. On the old cases, which are no test of the changes, it grew the metal in 19 of the 24 that did (RPBE in 4, and rev-vdW-DF2 in 2 if every adsorbate crowds every other), and wrongly in 3 of the 11 that didn't. It was off by 78 K (16%; +58 K) in 18 lowest reported temperatures of growth, against 47 K for guessing, and by 267 K (50%; +255 K) in 8 of decomposition, or 126 K (24%; +37 K) with graphite, against 86 K. Temperatures outside 50 to 650 °C count as those ends, and without graphite 9 of the 15 precursors didn't decompose below 650 °C. Most of the processes that grew the metal burn the ligands of Ru, Rh or Ir, and none confirms the model's growth from a chloride, or of a silicide or an aluminide. The model also missed our pass mark on published processes for Co, Cu, Ni, Pt, W and four nitrides, with no silicide or aluminide among them. They were listed beforehand, but the model was then changed after runs on closely related cycles, and a few weren't calculated. In rev-vdW-DF2 it grew the metal in 13 of 15 that did (7 if every adsorbate crowds every other, and 4 in RPBE), though two of those were only a Cu precursor's own decomposition. The count stayed at 13 until more of nitrogen's steps were added, which made it 14, but that came after these results had been seen, so the gain is no test. It grew the metal in just 2 of 12 more that had been set aside as poorer tests. It grew a conducting nitride in 2 of 10 that did, and only from 450 °C. Of 28 that gave an oxide, another nitride or nothing, it wrongly grew the conductor in 11 (4 with that crowding), and nothing in 14. With O₂ or O₃ as the only co-reactant, all 12 processes of Co, Cu, Ni and W really gave oxides, but it gave the metal in 7. It was off by a mean 122 K (23% of the absolute temperature; +89 K with its sign) in 11 lowest reported temperatures of growth, most of all on the nitrides, against 79 K for guessing their median. In 11 temperatures of decomposition, many only bounds and none on Cu or Ni, it was off by 264 K (51%; +264 K), or 135 K (26%; +84 K) with graphite, against 66 K. Those figures count as 650 °C the 2 that didn't grow below that, and the 7 that didn't decompose (1 with graphite)."], "members": [{"member": "Mo₃Si(110)", "note": "None up to 923 K in RPBE. Perhaps lower in rev-vdW-DF2. Any metal from the precursor by itself grows at this compound face's rates, though it would soon cover the face, so such growth may be false. The precursor's carbon has no sink in the model's main runs, so any that stays shuts the face, and limits the growth by assumption. A lack of deposition by the precursor alone, or a window's upper end, is therefore no sign that it's stable. In the other limit, if its carbon can also become graphite with no barrier, which may be too easy, the precursor alone first goes on depositing at 250 °C in rev-vdW-DF2. Only bare C atoms and chains become graphite, so any other fragments can jam the face, and delay that by over 100 K. Near or below the simulated amounts of N*, DFT's layers rebuild the face or react, so their saturation is unsure, and a real face may go on reacting.", "rev-vdW-DF2": 323.0, "r²SCAN+rVV10": 348.0, "optB88-vdW": 348.0}, {"member": "Mo₅Si₃(110)", "note": "None up to 923 K in RPBE. Perhaps lower in rev-vdW-DF2, r²SCAN+rVV10 and optB88-vdW. Any metal from the precursor by itself grows at this compound face's rates, though it would soon cover the face, so such growth may be false. The precursor's carbon has no sink in the model's main runs, so any that stays shuts the face, and limits the growth by assumption. A lack of deposition by the precursor alone, or a window's upper end, is therefore no sign that it's stable. In the other limit, if its carbon can also become graphite with no barrier, which may be too easy, the precursor alone first goes on depositing at 475 °C in rev-vdW-DF2. Only bare C atoms and chains become graphite, so any other fragments can jam the face, and delay that by over 100 K. Near or below the simulated amounts of N*, DFT's layers rebuild the face or react, so their saturation is unsure, and a real face may go on reacting.", "rev-vdW-DF2": 323.0, "r²SCAN+rVV10": 323.0, "optB88-vdW": 323.0}, {"member": "hexagonal MoSi₂(10-11)", "note": "None up to 923 K in RPBE. Perhaps lower in rev-vdW-DF2, r²SCAN+rVV10 and optB88-vdW. Any metal from the precursor by itself grows at this compound face's rates, though it would soon cover the face, so such growth may be false. The precursor's carbon has no sink in the model's main runs, so any that stays shuts the face, and limits the growth by assumption. A lack of deposition by the precursor alone, or a window's upper end, is therefore no sign that it's stable. In the other limit, if its carbon can also become graphite with no barrier, which may be too easy, the precursor alone first goes on depositing at 550 °C in rev-vdW-DF2. Only bare C atoms and chains become graphite, so any other fragments can jam the face, and delay that by over 100 K. Near or below the simulated amounts of N*, DFT's layers rebuild the face or react, so their saturation is unsure, and a real face may go on reacting.", "rev-vdW-DF2": 323.0, "r²SCAN+rVV10": 323.0, "optB88-vdW": 323.0}, {"member": "tetragonal MoSi₂(110)", "note": "None up to 923 K in RPBE. Perhaps lower in rev-vdW-DF2, r²SCAN+rVV10 and optB88-vdW. Any metal from the precursor by itself grows at this compound face's rates, though it would soon cover the face, so such growth may be false. The precursor's carbon has no sink in the model's main runs, so any that stays shuts the face, and limits the growth by assumption. A lack of deposition by the precursor alone, or a window's upper end, is therefore no sign that it's stable. In the other limit, if its carbon can also become graphite with no barrier, which may be too easy, the precursor alone first goes on depositing at 400 °C in rev-vdW-DF2. Only bare C atoms and chains become graphite, so any other fragments can jam the face, and delay that by over 100 K. Near or below the simulated amounts of N*, DFT's layers rebuild the face or react, so their saturation is unsure, and a real face may go on reacting.", "rev-vdW-DF2": 323.0, "r²SCAN+rVV10": 323.0, "optB88-vdW": 323.0}, {"member": "tetragonal MoSi₂(112)", "note": "None up to 923 K in rev-vdW-DF2, r²SCAN+rVV10, optB88-vdW and RPBE. Any metal from the precursor by itself grows at this compound face's rates, though it would soon cover the face, so such growth may be false. The precursor's carbon has no sink in the model's main runs, so any that stays shuts the face, and limits the growth by assumption. A lack of deposition by the precursor alone, or a window's upper end, is therefore no sign that it's stable. In the other limit, if its carbon can also become graphite with no barrier, which may be too easy, the precursor alone first goes on depositing at 500 °C in rev-vdW-DF2. Only bare C atoms and chains become graphite, so any other fragments can jam the face, and delay that by over 100 K. Near or below the simulated amounts of N*, DFT's layers rebuild the face or react, so their saturation is unsure, and a real face may go on reacting."}], "agreement": {"margin": 25.0, "all methods": {"on_each_member's_sign": {"agree": 4, "disagree": 0}, "on_each_pair's_order": {"agree": 0, "disagree": 0, "too_close_to_tell": 6}}, "r²SCAN+rVV10 against rev-vdW-DF2": {"on_each_member's_sign": {"agree": 4, "disagree": 0}, "on_each_pair's_order": {"agree": 0, "disagree": 0, "too_close_to_tell": 6}, "mean_difference": 6.25, "mean_absolute_difference_as_percent_of_the_mean_size": 1.9, "mean_absolute_difference_in_changes_between_members_as_percent_of_their_mean_size": null}, "optB88-vdW against rev-vdW-DF2": {"on_each_member's_sign": {"agree": 4, "disagree": 0}, "on_each_pair's_order": {"agree": 0, "disagree": 0, "too_close_to_tell": 6}, "mean_difference": 6.25, "mean_absolute_difference_as_percent_of_the_mean_size": 1.9, "mean_absolute_difference_in_changes_between_members_as_percent_of_their_mean_size": null}}}, {"quantity": "the lowest temperature at which the precursor by itself goes on depositing if its carbon can also become graphite with no barrier, in K", "methods_and_checks": ["Our own mean-field simulations of thermal ALD on one face of the film, every 25 °C from 50 to 650 °C, with rate constants from plane-wave DFT: rev-vdW-DF2's structures and vibrations, and each functional's single points. Doses are 10 Pa of the precursor for 2 s and 100 Pa of each co-reactant for 10 s. optB88-vdW is close kin to rev-vdW-DF2, and RPBE has no dispersion, which can give a molecule a false barrier to landing. The model has only the film's own surface and buries free carbon only where a quantity says so, so it can miss the decomposition that ends a real window. It assumes that by-products never return, so that an uphill cycle can run, that a dose of Si or B limits itself, and that just one layer of a compound film can react in a cycle, and mixes freely. It also assumes that H and a co-reactant's own species don't crowd the precursor's, though in DFT's layers they do. Many windows rest on that, so a note gives rev-vdW-DF2's value with shared crowding where it differs. Each cycle has its own list of steps, whose choice can change a carbon-bearing precursor's growth hundreds of times, and decide whether there is any. A full layer can jam, since a step's products need their whole size in it, which can give a false lack of growth. Growth can be very sensitive to those sizes: making one residue 7% smaller cut one cycle's a hundredfold, and giving fragments that differ only in H their own sizes, in place of one, moved some onsets by over 200 K, in several functionals alike. Growth counts as the film's where it's near its composition, the precursor doesn't go on depositing with its residues, and no one foreign solid stays favoured, with over one atom a nm² of its foreign elements on the face, through all the doses (in unlimited growth, the precursor's) of the last cycle, or of most of the last ones where they swing. One usually is after some dose, so a real film may be impure. Growth doesn't count as self-limited where a longer dose of the precursor, or of a co-reactant with Al or Zn, was found to raise the deposit steeply, to several layers. All four functionals put every checked deposition from a halide, a carbonyl or RuO4 too far uphill, by about half of its enthalpy's mean size, so a lack of growth, or etching, may be false even where they agree. This model missed our pass mark against published processes (70% of each outcome right, and temperatures within 50 K, better than guessing their median and 75% in order). So did an earlier version, whose cases guided its changes. It ran at its own doses, on flat faces, and is fitted to no case, but wasn't built blind to any. Growth counted, self-limited or not, at any temperature that the paper tried, unless one foreign solid stayed favoured. The figures are rev-vdW-DF2's. Its new cases are too few for a pass. Of 6 processes that grew the metal, it grew it in 3, but all of those are just old cases with one more dose. In 6 that grew an oxide or a nitride, it grew no metal, but nothing else either. For 7 precursors, its temperatures of decomposition were a mean 219 K from the published ones (42% of the absolute temperature; +162 K with its sign), or 120 K (23%; +40 K) if their carbon can become graphite, against 85 K for guessing their median. Many of the published ones are only upper bounds, and one is disputed. On the old cases, which are no test of the changes, it grew the metal in 19 of the 24 that did (RPBE in 4, and rev-vdW-DF2 in 2 if every adsorbate crowds every other), and wrongly in 3 of the 11 that didn't. It was off by 78 K (16%; +58 K) in 18 lowest reported temperatures of growth, against 47 K for guessing, and by 267 K (50%; +255 K) in 8 of decomposition, or 126 K (24%; +37 K) with graphite, against 86 K. Temperatures outside 50 to 650 °C count as those ends, and without graphite 9 of the 15 precursors didn't decompose below 650 °C. Most of the processes that grew the metal burn the ligands of Ru, Rh or Ir, and none confirms the model's growth from a chloride, or of a silicide or an aluminide. The model also missed our pass mark on published processes for Co, Cu, Ni, Pt, W and four nitrides, with no silicide or aluminide among them. They were listed beforehand, but the model was then changed after runs on closely related cycles, and a few weren't calculated. In rev-vdW-DF2 it grew the metal in 13 of 15 that did (7 if every adsorbate crowds every other, and 4 in RPBE), though two of those were only a Cu precursor's own decomposition. The count stayed at 13 until more of nitrogen's steps were added, which made it 14, but that came after these results had been seen, so the gain is no test. It grew the metal in just 2 of 12 more that had been set aside as poorer tests. It grew a conducting nitride in 2 of 10 that did, and only from 450 °C. Of 28 that gave an oxide, another nitride or nothing, it wrongly grew the conductor in 11 (4 with that crowding), and nothing in 14. With O₂ or O₃ as the only co-reactant, all 12 processes of Co, Cu, Ni and W really gave oxides, but it gave the metal in 7. It was off by a mean 122 K (23% of the absolute temperature; +89 K with its sign) in 11 lowest reported temperatures of growth, most of all on the nitrides, against 79 K for guessing their median. In 11 temperatures of decomposition, many only bounds and none on Cu or Ni, it was off by 264 K (51%; +264 K), or 135 K (26%; +84 K) with graphite, against 66 K. Those figures count as 650 °C the 2 that didn't grow below that, and the 7 that didn't decompose (1 with graphite)."], "members": [{"member": "Mo₃Si(110)", "note": "No temperature can be given in RPBE. Any metal from the precursor by itself grows at this compound face's rates, though it would soon cover the face, so such growth may be false. The precursor's carbon has no sink in the model's main runs, so any that stays shuts the face, and limits the growth by assumption. A lack of deposition by the precursor alone, or a window's upper end, is therefore no sign that it's stable. In the other limit, if its carbon can also become graphite with no barrier, which may be too easy, the precursor alone first goes on depositing at 250 °C in rev-vdW-DF2. Only bare C atoms and chains become graphite, so any other fragments can jam the face, and delay that by over 100 K. Near or below the simulated amounts of N*, DFT's layers rebuild the face or react, so their saturation is unsure, and a real face may go on reacting.", "rev-vdW-DF2": 523.0, "optB88-vdW": 573.0}, {"member": "Mo₅Si₃(110)", "note": "No temperature can be given in RPBE. Any metal from the precursor by itself grows at this compound face's rates, though it would soon cover the face, so such growth may be false. The precursor's carbon has no sink in the model's main runs, so any that stays shuts the face, and limits the growth by assumption. A lack of deposition by the precursor alone, or a window's upper end, is therefore no sign that it's stable. In the other limit, if its carbon can also become graphite with no barrier, which may be too easy, the precursor alone first goes on depositing at 475 °C in rev-vdW-DF2. Only bare C atoms and chains become graphite, so any other fragments can jam the face, and delay that by over 100 K. Near or below the simulated amounts of N*, DFT's layers rebuild the face or react, so their saturation is unsure, and a real face may go on reacting.", "rev-vdW-DF2": 748.0, "optB88-vdW": 798.0}, {"member": "hexagonal MoSi₂(10-11)", "note": "No temperature can be given in RPBE. Any metal from the precursor by itself grows at this compound face's rates, though it would soon cover the face, so such growth may be false. The precursor's carbon has no sink in the model's main runs, so any that stays shuts the face, and limits the growth by assumption. A lack of deposition by the precursor alone, or a window's upper end, is therefore no sign that it's stable. In the other limit, if its carbon can also become graphite with no barrier, which may be too easy, the precursor alone first goes on depositing at 550 °C in rev-vdW-DF2. Only bare C atoms and chains become graphite, so any other fragments can jam the face, and delay that by over 100 K. Near or below the simulated amounts of N*, DFT's layers rebuild the face or react, so their saturation is unsure, and a real face may go on reacting.", "r²SCAN+rVV10": 923.0}, {"member": "tetragonal MoSi₂(110)", "note": "No temperature can be given in RPBE. Any metal from the precursor by itself grows at this compound face's rates, though it would soon cover the face, so such growth may be false. The precursor's carbon has no sink in the model's main runs, so any that stays shuts the face, and limits the growth by assumption. A lack of deposition by the precursor alone, or a window's upper end, is therefore no sign that it's stable. In the other limit, if its carbon can also become graphite with no barrier, which may be too easy, the precursor alone first goes on depositing at 400 °C in rev-vdW-DF2. Only bare C atoms and chains become graphite, so any other fragments can jam the face, and delay that by over 100 K. Near or below the simulated amounts of N*, DFT's layers rebuild the face or react, so their saturation is unsure, and a real face may go on reacting.", "rev-vdW-DF2": 673.0, "r²SCAN+rVV10": 873.0, "optB88-vdW": 673.0}, {"member": "tetragonal MoSi₂(112)", "note": "No temperature can be given in RPBE. With shared crowding, 573 K. Any metal from the precursor by itself grows at this compound face's rates, though it would soon cover the face, so such growth may be false. The precursor's carbon has no sink in the model's main runs, so any that stays shuts the face, and limits the growth by assumption. A lack of deposition by the precursor alone, or a window's upper end, is therefore no sign that it's stable. In the other limit, if its carbon can also become graphite with no barrier, which may be too easy, the precursor alone first goes on depositing at 500 °C in rev-vdW-DF2. Only bare C atoms and chains become graphite, so any other fragments can jam the face, and delay that by over 100 K. Near or below the simulated amounts of N*, DFT's layers rebuild the face or react, so their saturation is unsure, and a real face may go on reacting.", "rev-vdW-DF2": 773.0, "r²SCAN+rVV10": 523.0, "optB88-vdW": 798.0}]}, {"quantity": "the width of the film's window of self-limited growth up to 400 °C, in K (25 for each temperature in it)", "methods_and_checks": ["Our own mean-field simulations of thermal ALD on one face of the film, every 25 °C from 50 to 650 °C, with rate constants from plane-wave DFT: rev-vdW-DF2's structures and vibrations, and each functional's single points. Doses are 10 Pa of the precursor for 2 s and 100 Pa of each co-reactant for 10 s. optB88-vdW is close kin to rev-vdW-DF2, and RPBE has no dispersion, which can give a molecule a false barrier to landing. The model has only the film's own surface and buries free carbon only where a quantity says so, so it can miss the decomposition that ends a real window. It assumes that by-products never return, so that an uphill cycle can run, that a dose of Si or B limits itself, and that just one layer of a compound film can react in a cycle, and mixes freely. It also assumes that H and a co-reactant's own species don't crowd the precursor's, though in DFT's layers they do. Many windows rest on that, so a note gives rev-vdW-DF2's value with shared crowding where it differs. Each cycle has its own list of steps, whose choice can change a carbon-bearing precursor's growth hundreds of times, and decide whether there is any. A full layer can jam, since a step's products need their whole size in it, which can give a false lack of growth. Growth can be very sensitive to those sizes: making one residue 7% smaller cut one cycle's a hundredfold, and giving fragments that differ only in H their own sizes, in place of one, moved some onsets by over 200 K, in several functionals alike. Growth counts as the film's where it's near its composition, the precursor doesn't go on depositing with its residues, and no one foreign solid stays favoured, with over one atom a nm² of its foreign elements on the face, through all the doses (in unlimited growth, the precursor's) of the last cycle, or of most of the last ones where they swing. One usually is after some dose, so a real film may be impure. Growth doesn't count as self-limited where a longer dose of the precursor, or of a co-reactant with Al or Zn, was found to raise the deposit steeply, to several layers. All four functionals put every checked deposition from a halide, a carbonyl or RuO4 too far uphill, by about half of its enthalpy's mean size, so a lack of growth, or etching, may be false even where they agree. This model missed our pass mark against published processes (70% of each outcome right, and temperatures within 50 K, better than guessing their median and 75% in order). So did an earlier version, whose cases guided its changes. It ran at its own doses, on flat faces, and is fitted to no case, but wasn't built blind to any. Growth counted, self-limited or not, at any temperature that the paper tried, unless one foreign solid stayed favoured. The figures are rev-vdW-DF2's. Its new cases are too few for a pass. Of 6 processes that grew the metal, it grew it in 3, but all of those are just old cases with one more dose. In 6 that grew an oxide or a nitride, it grew no metal, but nothing else either. For 7 precursors, its temperatures of decomposition were a mean 219 K from the published ones (42% of the absolute temperature; +162 K with its sign), or 120 K (23%; +40 K) if their carbon can become graphite, against 85 K for guessing their median. Many of the published ones are only upper bounds, and one is disputed. On the old cases, which are no test of the changes, it grew the metal in 19 of the 24 that did (RPBE in 4, and rev-vdW-DF2 in 2 if every adsorbate crowds every other), and wrongly in 3 of the 11 that didn't. It was off by 78 K (16%; +58 K) in 18 lowest reported temperatures of growth, against 47 K for guessing, and by 267 K (50%; +255 K) in 8 of decomposition, or 126 K (24%; +37 K) with graphite, against 86 K. Temperatures outside 50 to 650 °C count as those ends, and without graphite 9 of the 15 precursors didn't decompose below 650 °C. Most of the processes that grew the metal burn the ligands of Ru, Rh or Ir, and none confirms the model's growth from a chloride, or of a silicide or an aluminide. The model also missed our pass mark on published processes for Co, Cu, Ni, Pt, W and four nitrides, with no silicide or aluminide among them. They were listed beforehand, but the model was then changed after runs on closely related cycles, and a few weren't calculated. In rev-vdW-DF2 it grew the metal in 13 of 15 that did (7 if every adsorbate crowds every other, and 4 in RPBE), though two of those were only a Cu precursor's own decomposition. The count stayed at 13 until more of nitrogen's steps were added, which made it 14, but that came after these results had been seen, so the gain is no test. It grew the metal in just 2 of 12 more that had been set aside as poorer tests. It grew a conducting nitride in 2 of 10 that did, and only from 450 °C. Of 28 that gave an oxide, another nitride or nothing, it wrongly grew the conductor in 11 (4 with that crowding), and nothing in 14. With O₂ or O₃ as the only co-reactant, all 12 processes of Co, Cu, Ni and W really gave oxides, but it gave the metal in 7. It was off by a mean 122 K (23% of the absolute temperature; +89 K with its sign) in 11 lowest reported temperatures of growth, most of all on the nitrides, against 79 K for guessing their median. In 11 temperatures of decomposition, many only bounds and none on Cu or Ni, it was off by 264 K (51%; +264 K), or 135 K (26%; +84 K) with graphite, against 66 K. Those figures count as 650 °C the 2 that didn't grow below that, and the 7 that didn't decompose (1 with graphite)."], "members": [{"member": "Mo₃Si(110)", "note": "Any metal from the precursor by itself grows at this compound face's rates, though it would soon cover the face, so such growth may be false. The precursor's carbon has no sink in the model's main runs, so any that stays shuts the face, and limits the growth by assumption. A lack of deposition by the precursor alone, or a window's upper end, is therefore no sign that it's stable. In the other limit, if its carbon can also become graphite with no barrier, which may be too easy, the precursor alone first goes on depositing at 250 °C in rev-vdW-DF2. Only bare C atoms and chains become graphite, so any other fragments can jam the face, and delay that by over 100 K. In rev-vdW-DF2 at 325 °C a dose converts or removes nearly all of the main solid in the one layer within reach, so with a deeper reach it might go on. Near or below the simulated amounts of N*, DFT's layers rebuild the face or react, so their saturation is unsure, and a real face may go on reacting.", "rev-vdW-DF2": 0.0, "r²SCAN+rVV10": 0.0, "optB88-vdW": 0.0, "RPBE": 0.0}, {"member": "Mo₅Si₃(110)", "note": "Any metal from the precursor by itself grows at this compound face's rates, though it would soon cover the face, so such growth may be false. The precursor's carbon has no sink in the model's main runs, so any that stays shuts the face, and limits the growth by assumption. A lack of deposition by the precursor alone, or a window's upper end, is therefore no sign that it's stable. In the other limit, if its carbon can also become graphite with no barrier, which may be too easy, the precursor alone first goes on depositing at 475 °C in rev-vdW-DF2. Only bare C atoms and chains become graphite, so any other fragments can jam the face, and delay that by over 100 K. Near or below the simulated amounts of N*, DFT's layers rebuild the face or react, so their saturation is unsure, and a real face may go on reacting.", "rev-vdW-DF2": 0.0, "r²SCAN+rVV10": 0.0, "optB88-vdW": 0.0, "RPBE": 0.0}, {"member": "hexagonal MoSi₂(10-11)", "note": "Any metal from the precursor by itself grows at this compound face's rates, though it would soon cover the face, so such growth may be false. The precursor's carbon has no sink in the model's main runs, so any that stays shuts the face, and limits the growth by assumption. A lack of deposition by the precursor alone, or a window's upper end, is therefore no sign that it's stable. In the other limit, if its carbon can also become graphite with no barrier, which may be too easy, the precursor alone first goes on depositing at 550 °C in rev-vdW-DF2. Only bare C atoms and chains become graphite, so any other fragments can jam the face, and delay that by over 100 K. Near or below the simulated amounts of N*, DFT's layers rebuild the face or react, so their saturation is unsure, and a real face may go on reacting.", "rev-vdW-DF2": 0.0, "r²SCAN+rVV10": 0.0, "optB88-vdW": 0.0, "RPBE": 0.0}, {"member": "tetragonal MoSi₂(110)", "note": "Any metal from the precursor by itself grows at this compound face's rates, though it would soon cover the face, so such growth may be false. The precursor's carbon has no sink in the model's main runs, so any that stays shuts the face, and limits the growth by assumption. A lack of deposition by the precursor alone, or a window's upper end, is therefore no sign that it's stable. In the other limit, if its carbon can also become graphite with no barrier, which may be too easy, the precursor alone first goes on depositing at 400 °C in rev-vdW-DF2. Only bare C atoms and chains become graphite, so any other fragments can jam the face, and delay that by over 100 K. Up to 400 °C the film is etched as MoCl4 in only some functionals (400 °C in RPBE), so that may be their error. Near or below the simulated amounts of N*, DFT's layers rebuild the face or react, so their saturation is unsure, and a real face may go on reacting.", "rev-vdW-DF2": 0.0, "r²SCAN+rVV10": 0.0, "optB88-vdW": 0.0, "RPBE": 0.0}, {"member": "tetragonal MoSi₂(112)", "note": "Any metal from the precursor by itself grows at this compound face's rates, though it would soon cover the face, so such growth may be false. The precursor's carbon has no sink in the model's main runs, so any that stays shuts the face, and limits the growth by assumption. A lack of deposition by the precursor alone, or a window's upper end, is therefore no sign that it's stable. In the other limit, if its carbon can also become graphite with no barrier, which may be too easy, the precursor alone first goes on depositing at 500 °C in rev-vdW-DF2. Only bare C atoms and chains become graphite, so any other fragments can jam the face, and delay that by over 100 K. Near or below the simulated amounts of N*, DFT's layers rebuild the face or react, so their saturation is unsure, and a real face may go on reacting.", "rev-vdW-DF2": 0.0, "r²SCAN+rVV10": 0.0, "optB88-vdW": 0.0, "RPBE": 0.0}], "agreement": {"margin": 25.0, "all methods but RPBE": {"on_each_member's_sign": {"agree": 0, "disagree": 0, "too_close_to_tell": 5}, "on_each_pair's_order": {"agree": 0, "disagree": 0, "too_close_to_tell": 10}}, "all methods": {"on_each_member's_sign": {"agree": 0, "disagree": 0, "too_close_to_tell": 5}, "on_each_pair's_order": {"agree": 0, "disagree": 0, "too_close_to_tell": 10}}, "r²SCAN+rVV10 against rev-vdW-DF2": {"on_each_member's_sign": {"agree": 0, "disagree": 0, "too_close_to_tell": 5}, "on_each_pair's_order": {"agree": 0, "disagree": 0, "too_close_to_tell": 10}, "mean_difference": 0.0, "mean_absolute_difference_as_percent_of_the_mean_size": null, "mean_absolute_difference_in_changes_between_members_as_percent_of_their_mean_size": null}, "optB88-vdW against rev-vdW-DF2": {"on_each_member's_sign": {"agree": 0, "disagree": 0, "too_close_to_tell": 5}, "on_each_pair's_order": {"agree": 0, "disagree": 0, "too_close_to_tell": 10}, "mean_difference": 0.0, "mean_absolute_difference_as_percent_of_the_mean_size": null, "mean_absolute_difference_in_changes_between_members_as_percent_of_their_mean_size": null}, "RPBE against rev-vdW-DF2": {"on_each_member's_sign": {"agree": 0, "disagree": 0, "too_close_to_tell": 5}, "on_each_pair's_order": {"agree": 0, "disagree": 0, "too_close_to_tell": 10}, "mean_difference": 0.0, "mean_absolute_difference_as_percent_of_the_mean_size": null, "mean_absolute_difference_in_changes_between_members_as_percent_of_their_mean_size": null}}}]}